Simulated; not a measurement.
{"formula": "FrLiCm2O4", "space_group": "Cmcm", "property": "effective masses", "method": {"name": "r²SCAN without spin–orbit coupling or phonons, as the bare bands' conductivity masses, averaged over each edge's carriers at 300 K", "program": "The DFT code and BoltzTraP2 26.3.1"}, "notes": ["A carrier's mass is the harmonic mean over directions.", "The distance to the next band is the least at one k-point, among the states within 0.1 eV of the edge.", "The masses are averaged over magnetic domains.", "The moments are held in their order, which a real crystal may have lost at 300 K. Another order, even of nearly the same energy, can halve or double a heavy mass.", "In reality an actinide's 5f bands are much changed by spin–orbit coupling and by correlation, which are left out, so the figures for any edge that is made of them are only a rough guide.", "The remaining notes are on the crystal's structure and ground state.", "Nearly all the compounds of Cm and Fr from which the hull is built are copies of like elements' compounds, so a missing competing phase is likelier than usual.", "The gap in r²SCAN is typically 20 to 30% too narrow, by our tests.", "With spin–orbit coupling a gap in r²SCAN is usually too narrow, so it needn't be nearer the real one than the gap without.", "r²SCAN can choose the wrong magnetic order, or give one to a crystal that really has none."], "caution": "Some of these results are doubtful; see the notes after them.", "structure": {"cell": {"a": 3.631, "b": 12.376, "c": 11.932}, "sites": [["Fr", "4c", 0, 0.0977, 0.25], ["Li", "4c", 0, 0.8157, 0.25], ["Cm", "8f", 0, 0.366, 0.0567], ["O", "4a", 0, 0, 0], ["O", "4c", 0, 0.3844, 0.25], ["O", "8f", 0, 0.2441, 0.5968]], "relaxed_in": "r²SCAN", "starting_structure": "a guess, made by putting other elements into another crystal's structure, with its cell estimated from like compounds, by learned potentials and a fit to DFT's volumes"}, "values": {"electron_mass_mₑ": 0.76, "electron_masses_by_direction_mₑ": {"along a": 0.4, "along c": 1.2, "along b": 1.5}, "electron_density_of_states_mass_mₑ": 0.87, "effective_density_of_conduction_states_at_300_K_per_cm3": 2.1e+19, "distance_to_the_next_conduction_band_of_its_spin_eV": 0.17, "hole_mass_mₑ": 4.0, "hole_masses_by_direction_mₑ": {"along a": 2.6, "along b": 3.1, "along c": 28}, "hole_density_of_states_mass_mₑ": 6.1, "effective_density_of_valence_states_at_300_K_per_cm3": 3.8e+20, "distance_to_the_next_valence_band_of_its_spin_eV": 0.0}, "ground_state": {"method": "r²SCAN", "program": "dft", "energy_above_hull_meV_per_atom": 0, "magnetic_order": "antiferromagnetic"}, "notes_on_the_results": {"notes": ["The magnetic cell is twice as large as the crystal's primitive cell. That folds the bands, so the next band can be the same one, brought from another wavevector.", "The remaining notes are on the crystal's structure and ground state.", "The ground state's band edges weren't searched for again with spin–orbit coupling, so its gap with that may be too wide."], "on_the_method": {"known_error": "We have no test on magnets or on bands as narrow as its holes', whose masses depend strongly on the functional, and whose real carriers often hop as small polarons."}}, "run_times": {"this_property": ["r²SCAN single point with band energies, 8 runs (32 atoms, 96 k-points, spin-polarised): from 2.5 min (bands at 39 k-points) to 5.8 min (bands at 257 k-points) on 16 vCPUs (Intel Xeon), summing to 33 min.", "BoltzTraP2, band interpolation and Boltzmann transport (32 atoms, 24 bands, 580 irreducible k-points): 25 s on 4 vCPUs (AMD EPYC).", "Together these used 8.9 vCPU-hours."]}}